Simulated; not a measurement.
{"property": "segregation of a dopant, solute or vacancy to a planar fault", "host": "BN", "host_structure": "zinc-blende", "fault": "coherent twin boundary on (1 1 1)", "guest": "Sc on a site of B, neutral", "series": ["Guests on sites of B at the coherent twin boundary on (1 1 1) in zinc-blende BN"], "definition": "A segregation energy is that of the cell with the guest at a site, less that with it at the reference, 7.6 Å from the fault's middle. A negative one means that the fault binds the guest. The twin is a rotated one, which keeps the crystal's polarity. The record is for this charge alone, which needn't be the stable one.", "method": "r²SCAN, with plane waves and PAW, in a fixed periodic cell of 384 sites, in which the faults lie 17 Å apart and the guest 8.8 Å from its images. The learned potential PET-MAD, which knows no charge, relaxed 24 starts, with the guest or its neighbours pushed off each site. r²SCAN relaxed every atom, from each ideal site, shaken and without symmetry. The plane waves faded out smoothly about a cutoff of 510 eV, with Gaussian smearing of 0.01 eV, and energies are taken to zero width. The k-mesh was 3×3×1, shifted off Γ. The DFT code's search for lower electronic states ran on each final structure, and included magnetic ones. HSE06 and PBEsol repeated the main sites as single points on r²SCAN's structures, at 480 and 480 eV. The structures were scaled by 0.999 for PBEsol, which brings the pure host to that functional's own volume. There is no spin–orbit coupling, and no vibration or temperature. Neighbours are listed out to 1.91 Å, or to 1.22 times the nearest one's distance if that is more.", "known_errors": "No segregation energy has been checked against a measurement. Wider or longer cells moved ten guests' energies by 0.003 eV (3%) on average, and at most by 0.019. A search with about three times the starts, and harder shakes, changed one of 32 cases drawn at random by over 0.01 eV: an interstitial H, by 0.08. None of those guests had a lone pair.", "segregation_energy_on_the_site_nearest_the_fault's_middle_eV": {"r2SCAN": -0.124, "HSE06": -0.123, "PBEsol": -0.1}, "agreement": "The methods agree on the sign. They span 0.024, or 21% of their mean size.", "lowest_site_near_the_fault": {"height_ang": 1.31, "segregation_energy_eV": {"r2SCAN": -0.576, "HSE06": -0.572, "PBEsol": -0.538}}, "sites": [{"height_ang": -0.79, "segregation_energy_eV": {"r2SCAN": -0.124, "HSE06": -0.123, "PBEsol": -0.1}, "r2SCAN": {"without_the_guest": {"stacking": "hexagonal", "neighbours_ang": "3 N at 1.564, 1 N at 1.576", "bader_charge_e": 2.26}, "neighbours_ang": "1 N at 1.876, 3 N at 1.890", "move_off_the_site_ang": 0.05, "bader_charge_e": 1.78, "gap_on_a_mesh_that_misses_the_band_edges_eV": 5.27}}, {"height_ang": 1.31, "segregation_energy_eV": {"r2SCAN": -0.576, "HSE06": -0.572, "PBEsol": -0.538}, "r2SCAN": {"without_the_guest": {"stacking": "cubic", "neighbours_ang": "4 N at 1.564", "bader_charge_e": 2.27}, "neighbours_ang": "3 N at 1.890, 1 N at 1.918", "move_off_the_site_ang": 0.08, "bader_charge_e": 1.8, "gap_on_a_mesh_that_misses_the_band_edges_eV": 5.31}}, {"height_ang": -2.88, "segregation_energy_eV": {"r2SCAN": 0.044}, "r2SCAN": {"without_the_guest": {"stacking": "cubic", "neighbours_ang": "4 N at 1.563", "bader_charge_e": 2.26}, "neighbours_ang": "1 N at 1.878, 3 N at 1.883", "move_off_the_site_ang": 0.02, "bader_charge_e": 1.78, "gap_on_a_mesh_that_misses_the_band_edges_eV": 5.22}}, {"height_ang": 3.39, "segregation_energy_eV": {"r2SCAN": -0.005}, "r2SCAN": {"without_the_guest": {"stacking": "cubic", "neighbours_ang": "4 N at 1.563", "bader_charge_e": 2.26}, "neighbours_ang": "1 N at 1.880, 3 N at 1.885", "move_off_the_site_ang": 0.03, "bader_charge_e": 1.78, "gap_on_a_mesh_that_misses_the_band_edges_eV": 5.29}}, {"height_ang": -7.04, "segregation_energy_eV": {"r2SCAN": 0.0}, "r2SCAN": {"without_the_guest": {"stacking": "cubic", "neighbours_ang": "4 N at 1.563", "bader_charge_e": 2.26}, "neighbours_ang": "1 N at 1.879, 3 N at 1.885", "move_off_the_site_ang": 0.03, "bader_charge_e": 1.78, "gap_on_a_mesh_that_misses_the_band_edges_eV": 5.2}}, {"height_ang": 7.56, "role": "the reference", "stands_at_eV": 0.0, "r2SCAN": {"without_the_guest": {"stacking": "cubic", "neighbours_ang": "4 N at 1.563", "bader_charge_e": 2.26}, "neighbours_ang": "1 N at 1.879, 3 N at 1.885", "move_off_the_site_ang": 0.03, "bader_charge_e": 1.78, "gap_on_a_mesh_that_misses_the_band_edges_eV": 5.22}}], "change_in_the_fault's_energy_for_each_percent_of_those_sites_mJ_per_m2": {"about": "It's an estimate for dilute guests spread at random, with no segregation. One part sums the energies on the 4 atomic planes of B nearest the fault, and is uncertain by about 0.6, from the reference alone. The other is from the fault's own stress, as each per cent changes the lattice by +0.386%, taken as alike along all axes.", "r2SCAN": -13.3, "its_parts": {"from_the_sites": -18.8, "from_the_lattice": 5.4}}, "relaxation_volume_at_the_reference_from_the_cell's_pressure_r2SCAN_ang3": 13.6, "clean_fault_r2SCAN": {"energy_mJ_per_m2": 93.8, "expansion_along_the_normal_ang": 0.019, "volume_for_each_site_ang3": 5.89}, "perfect_crystal_r2SCAN": {"space_group": "F-43m (216)", "unstrained_cell_to_which_the_indices_refer": {"a_ang": 3.61, "b_ang": 3.61, "c_ang": 3.61, "alpha": 90.0, "beta": 90.0, "gamma": 90.0}, "bulk_modulus_at_fixed_shape_and_sites_GPa": 391, "unstrained_gap_eV": 5.0}, "structures_r2SCAN": {"about": "The atoms are those nearest the guest, in Å from it, with z along the fault's normal.", "cell_ang": [[7.657, -4.421, 0.0], [0.0, 8.842, 0.0], [0.0, 0.0, 33.382]], "at_a_height_of_-0.79_ang": ["Sc 0.000 0.000 0.000", "N 0.000 0.000 1.876", "N -1.522 0.879 -0.694", "N 0.000 -1.758 -0.694", "N 1.522 0.879 -0.694", "B -1.291 0.745 2.145", "B 0.000 -1.491 2.145", "B 1.291 0.745 2.145", "B 1.338 2.245 -0.078", "B 2.613 0.036 -0.078", "B -1.275 -2.281 -0.078", "B 1.275 -2.281 -0.078", "B -2.613 0.036 -0.078", "B -1.338 2.245 -0.078", "B -1.329 0.767 -2.191", "B 0.000 -1.535 -2.191", "B 1.329 0.767 -2.191"], "at_the_reference": ["Sc 0.000 0.000 0.000", "N 0.000 0.000 1.879", "N 1.525 0.880 -0.673", "N 0.000 -1.761 -0.673", "N -1.525 0.880 -0.674", "B -1.287 -0.743 2.145", "B 1.287 -0.744 2.145", "B 0.000 1.486 2.145", "B 1.334 2.247 -0.059", "B 2.613 0.031 -0.059", "B -1.279 -2.279 -0.059", "B 1.279 -2.279 -0.059", "B -2.613 0.031 -0.059", "B -1.334 2.247 -0.059", "B 1.330 0.768 -2.170", "B 0.000 -1.536 -2.170", "B -1.330 0.768 -2.170"]}, "run_times": ["r²SCAN relaxation of the perfect crystal, in the DFT code (2 atoms): 6 s on 8 vCPUs (AMD EPYC).", "r²SCAN relaxation of a fault, with single points of it and of the perfect crystal, in the DFT code (32 atoms): 139 s on 16 vCPUs (Intel Xeon).", "a search of a guest's sites and forms on the learned potential PET-MAD (384 atoms): 361 s on 16 vCPUs (Intel Xeon).", "r²SCAN runs of the wide cell without a guest, in the DFT code, 2 runs (384 atoms): 34 to 224 s each on 16 vCPUs (AMD EPYC, Intel Xeon).", "r²SCAN relaxation and single point of a guest at one site, in the DFT code, 6 runs (384 atoms): 601 to 1,678 s each on 16 vCPUs (AMD EPYC, Intel Xeon).", "HSE06 single points on r²SCAN's structures, in the DFT code (384 atoms): 4,390 s on 32 vCPUs (AMD EPYC 9755).", "PBEsol search for the perfect crystal's volume, in the DFT code (2 atoms): 4 s on 8 vCPUs (AMD EPYC).", "PBEsol single points on r²SCAN's structures, in the DFT code, 3 runs (384 atoms): 244 to 359 s each on 16 vCPUs (AMD EPYC, Intel Xeon)."]}